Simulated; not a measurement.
{"formula": "Cs3TiF8", "space_group": "Cmcm", "property": "magnetic ordering temperature, exchange couplings and magnons", "method": {"name": "r²SCAN linear response, with a classical Monte Carlo", "program": "The DFT code and UppASD 6.0.2", "known_error": "Our tests had too few crystals with such spins to give its error."}, "notes": ["These values belong to the calculated collinear order, which may well not be the real one, and another order would have others.", "The spins are turned slightly, with all the electrons free to relax, and the energy is mapped on E = −Σ J e·e over pairs of unit vectors, so a positive J favours parallel spins.", "The response is on a k-mesh of 48 points, with 252 empty bands and a smearing of 0.05 eV.", "The Curie–Weiss temperature is much rougher than an ordering temperature, and can have the wrong sign where couplings compete.", "With the same couplings, quantum spins S would have mean-field and Curie–Weiss temperatures (S + 1)/S times as large as these classical ones.", "An element's sites are numbered as they come in the structure.", "The remaining notes are on the crystal's structure and ground state.", "Where the moments lie on non-metals, the gap in r²SCAN can be far narrower than a hybrid functional's.", "r²SCAN can choose the wrong magnetic order, or give one to a crystal that really has none."], "caution": "Some of these results are doubtful; see the notes after them.", "values": {"curie_temperature_K": null}, "structure": {"cell": {"a": 8.564, "b": 16.962, "c": 7.093}, "sites": [["Cs", "4c", 0, 0.1946, 0.25], ["Cs", "8g", 0.2462, 0.9251, 0.25], ["Ti", "4c", 0, 0.6681, 0.25], ["F", "8f", 0, 0.0545, 0.0394], ["F", "8f", 0, 0.3378, 0.0153], ["F", "8g", 0.1513, 0.748, 0.25], ["F", "8g", 0.1587, 0.5919, 0.25]], "relaxed_in": "r²SCAN", "starting_structure": "a guess, made by putting other elements into another crystal's structure, and relaxing or resizing it with learned potentials"}, "ground_state": {"method": "r²SCAN", "program": "dft", "energy_above_hull_meV_per_atom": 31, "magnetic_order": "ferromagnetic", "kind_of_order_is_decided_in_this_method": false}, "notes_on_the_results": {"notes": ["None of the figures below is given as a value, since its spins lie on molecules or small clusters, whose atoms turn together, and the model takes each atom for a spin of its own.", "In this calculation it is an insulator. Its spins are F1 0.50 μB, with what they induce around them.", "The chief couplings in meV, each with the first atom's number of such neighbours: F1–F1 +370.8 (1 at 1.93 Å), −0.5 (1 at 2.99 Å), +0.36 (2 at 4.00 Å), −0.20 (1 at 4.11 Å).", "All of one atom's couplings add up to: F1 +371 meV. The model fades them out between 7 and 14 Å, and each sum is of the faded ones, though the chief couplings are given whole.", "This order isn't quite stable in the model, but cooling it in UppASD finds nothing that is lower by a thousandth of its energy.", "In a classical Monte Carlo (UppASD) it is disordered even at a twenty-fifth of the 1430 K of mean field, so no ordering temperature or magnons are given. Its couplings of over a twentieth of the strongest join the spins only into small groups. The Curie–Weiss temperature is +1430 K for these classical spins.", "The remaining notes are on the crystal's structure and ground state.", "The magnetic order is undecided, since the lowest states are too close to rank with confidence.", "The gap depends on the order: in r²SCAN and on the same k-points, another state, with opposed spins and no net moment, has a gap that is 0.16 eV wider."]}, "run_times": {"this_property": ["r²SCAN single point (24 atoms, 36 k-points, spin-polarised, light settings): 9 s on 16 vCPUs (Intel Xeon).", "r²SCAN single point with exchange couplings (24 atoms, 48 k-points, spin-polarised): 9.2 min on 16 vCPUs (Intel Xeon).", "UppASD, classical Heisenberg Monte Carlo temperature scan with the model's ground state and spin waves (4 spins and 176 couplings per cell, supercells of some thousands of spins): 10 s on 16 vCPUs (AMD EPYC).", "Together these used 2.5 vCPU-hours."]}}